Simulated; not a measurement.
{"subject": "Diffusion of the Co interstitial along the coincidence interface of B20 CoSi(001) with Ti(0001)", "series": ["Interstitials diffusing along the coincidence interface of B20 CoSi(001) with Ti(0001), in which the moving element changes", "Diffusion of the Co interstitial along interfaces of CoSi (B20), in which the liner or cap changes"], "method": "Plane-wave PAW r²SCAN, at a cutoff of 510 eV, with no spin–orbit coupling, zero-point energy, tunnelling or entropy. The periodic cell has 204 sites and one defect, 8.8 Å from its images. Its size is fixed, as are the atoms at its second interface, 13.6 Å away through the CoSi and 8.8 Å on the other side. The perfect crystal's cell has 128 sites, and meshes that are about as dense. The perfect crystal's lowest form was also relaxed in r²SCAN in a cell of 432 sites. That changes its lowest energy by -0.11 eV in r²SCAN, and the segregation energies count from there. PBEsol and RPBE take r²SCAN's change. The perfect crystal's barriers are still the smaller cell's. A learned potential proposed the defect's forms and the hops between them, some of several atoms at once, from 4.5 Å into the CoSi, where heights are negative, to 1.0 Å beyond the interface. An optimiser of ours then relaxed on r²SCAN's forces the forms that might be lowest, and the forms and saddles of the lowest routes, aiming at 0.03 eV/Å, on 3 k-points and with a Gaussian smearing of 0.25 eV. Those runs had no spin. Hops in which atoms pass from site to site in a ring round the cell, or that take an antisite about half its width from the rest of the defect, were left out. Each relaxed hop was traced from end to end, in steps that move no atom by more than about 1 Å, so a short one may have no points but its ends and its top. No frequencies were calculated. Each energy is a single point on 22 k-points, with a search for lower electronic states, extrapolated from a smearing of 0.15 eV. There the program solves a few k-points and interpolates to the rest, and the search's trials take a coarser mesh. The other methods are such single points on r²SCAN's deciding structures, on 22 k-points, scaled to their own volume of CoSi: PBEsol (390 eV, lengths × 1.0007) and RPBE (390 eV, lengths × 1.0174). Lengths, charges and moments are r²SCAN's. A route is a chain of hops that carries the defect on without end, at least partly along the named direction, and its migration barrier is its highest point over that defect's lowest form. Forms with Co on the other element's site, beside an extra atom of that, were sought too, and a barrier counts from one if it's lowest. Hops to them weren't sought systematically, though any that turned up count, and that atom wasn't followed away. The clean interface has the crystal's composition, and a strongly bound defect may mean that a real one doesn't. Each migration barrier counts from the lowest state in its own cell, so where the interface binds the mover it can have a higher one than the crystal and still carry more.", "known_errors": "In random cases without a gap, a second search, twice as hard and on another potential, changed the easiest direction's value by 0.03 eV on average (2% of the mean value), and by over 0.1 eV in 4 of 32, and the other direction's by 0.02 eV on average (1% of the mean value), and by over 0.1 eV in 3 of 32. In tests, mostly of metals' grain boundaries, a new search in a cell of about twice the area changed the easiest direction's value by 0.15 eV on average (8% of the mean value), and by over 0.1 eV in 7 of 12, and the other direction's by 0.13 eV on average (6% of the mean value), and by over 0.1 eV in 3 of 11. One ordered boundary or interface at 0 K isn't a real one, which is more disordered and has many routes. ", "lab_check": "This sort missed its lab check, of activation energies along wires' interfaces. Differences between liners or caps were off by 0.39 eV, or 128% of their measured size. Real liners and caps are often amorphous, and ours are crystals.", "clean_interface": {"method": "r²SCAN", "surface_cells_of_wire_and_partner": [6, 15], "angle_between_their_shortest_lattice_vectors_deg": 0.0, "wire_strain_percent": 0, "partner_principal_strains_percent": [3.4, -0.5], "wire_thickness_A": 13.6, "partner_thickness_A": 8.8, "wire_atoms_in_a_full_layer": 24, "wire_atoms_added_at_the_interface": 0, "wires_outer_layers": [{"atoms": 24, "spacing_from_the_partners_first_layer_A": 2.34}], "pairs_across_the_interface": {"Co-Ti": {"shortest_A": 2.24, "within_3.43_A": {"pairs_per_nm2": 28.6, "mean_A": 2.86}}, "Si-Ti": {"shortest_A": 2.48, "within_3.25_A": {"pairs_per_nm2": 24.3, "mean_A": 2.77}}}, "work_of_separation_J_m2": 3.89, "work_of_parting_one_layer_within_the_wire_J_m2": 3.43, "partner": "Every layer of it has distorted, by 0.4 to 0.59 Å.", "doubts": ["Some of these results are doubtful; see the notes after them."], "found_by": "learned potentials' searches over translations and the number of the wire's formula units, with the lowest forms relaxed in r²SCAN. The orientation and termination were chosen, and the interface was kept sharp.", "notes_on_the_results": {"doubts": ["It has an electronic state 0.20 eV a cell below the one in which it was relaxed."]}}, "doubts": ["Some of these results are doubtful; see the notes after them."], "in_the_perfect_crystal": [{"defect": "the Co interstitial", "searched": {"PET-OMAT": {"starts": 89, "forms": 2, "paths": 175}, "r²SCAN": {"forms": 2, "paths": 5}}, "forms": [{"form": "A", "atoms_between_sites": ["Co"], "Co_atom_farthest_off_a_site": {"neighbours_A": {"Si": [1.99, 1.99, 1.99], "Co": [2.16]}, "next_atom_beyond_those_A": 2.4, "Voronoi_volume_A3": 8.8, "from_the_nearest_Co_site_A": 1.89, "Bader_charge_e": -1.74, "moment_muB": 0.82}, "host_atoms_well_off_their_sites": 1, "over_the_lowest_form_eV": {"r²SCAN": 0.0}}, {"form": "B", "atoms_between_sites": ["Co"], "Co_atom_farthest_off_a_site": {"neighbours_A": {"Si": [1.96, 2.08, 2.08], "Co": [2.15, 2.17]}, "next_atom_beyond_those_A": 2.41, "Voronoi_volume_A3": 9.0, "from_the_nearest_Co_site_A": 1.84, "Bader_charge_e": -1.32, "moment_muB": 0.7}, "host_atoms_well_off_their_sites": 1, "over_the_lowest_form_eV": {"r²SCAN": 0.6}}], "main_hops": [{"hop": 1, "between_forms": ["B", "A"], "atoms_that_move_A": [["Si", 0.67]], "Si_at_the_top": {"neighbours_A": {"Co": [1.96, 2.11, 2.26, 2.26, 2.35, 2.41], "Si": [2.3, 2.36]}, "next_atom_beyond_those_A": 2.84, "Voronoi_volume_A3": 9.6, "Bader_charge_e": 0.88, "moment_muB": -0.01}, "top": "Its higher end, as no barrier was found between the two.", "top_over_its_two_ends_eV": {"r²SCAN": [0.0, 0.6]}, "top_over_the_lowest_form_eV": {"r²SCAN": 0.6}}, {"hop": 2, "between_forms": ["A", "B"], "atoms_that_move_A": [["Co", 2.64]], "Co_at_the_top": {"neighbours_A": {"Si": [1.97, 2.16, 2.3, 2.51], "Co": [2.11, 2.23, 2.49, 2.52]}, "next_atom_beyond_those_A": 2.81, "Voronoi_volume_A3": 9.8, "moment_muB": 0.98}, "top_over_its_two_ends_eV": {"r²SCAN": [1.4, 0.8]}, "top_over_the_lowest_form_eV": {"r²SCAN": 1.4}}], "lowest_route_in_any_direction": {"hops_in_a_repeat": 6, "repeat_A": 6.19, "highest_hop": 2, "migration_barrier_eV": {"r²SCAN": 1.4, "PBEsol": 1.29, "RPBE": 1.22}}}], "at_the_interface": [{"defect": "the Co interstitial", "searched": {"PET-OMAT": {"starts": 396, "forms": 37, "paths": 217}, "r²SCAN": {"forms": 12, "paths": 11, "further_tops_looked_at": 10}}, "forms": [{"form": "A", "atoms_between_sites": ["Co"], "Co_atom_farthest_off_a_site": {"height_A": 0.51, "neighbours_A": {"Ti": [2.25, 2.31, 2.34], "Si": [2.29, 2.41], "Co": [2.63]}, "next_atom_beyond_those_A": 2.87, "Voronoi_volume_A3": 13.0, "from_the_nearest_Co_site_A": 2.71, "moment_muB": -0.48}, "host_atoms_well_off_their_sites": 1, "over_the_lowest_form_eV": {"r²SCAN": 0.0}}, {"form": "B", "atoms_between_sites": ["Co", "Ti"], "Co_atom_farthest_off_a_site": {"height_A": 1.11, "neighbours_A": {"Ti": [2.08, 2.24, 2.35, 2.56, 2.69], "Si": [2.34], "Co": [2.53]}, "next_atom_beyond_those_A": 2.88, "Voronoi_volume_A3": 12.0, "from_the_nearest_Co_site_A": 2.44, "moment_muB": 0.03}, "host_atoms_well_off_their_sites": 2, "over_the_lowest_form_eV": {"r²SCAN": 0.49}}, {"form": "C", "atoms_between_sites": ["Co"], "Co_atom_farthest_off_a_site": {"height_A": 1.26, "neighbours_A": {"Ti": [2.13, 2.23, 2.26, 2.58, 2.61], "Si": [2.4], "Co": [2.62]}, "next_atom_beyond_those_A": 2.99, "Voronoi_volume_A3": 12.3, "from_the_nearest_Co_site_A": 2.62, "moment_muB": -0.01}, "host_atoms_well_off_their_sites": 1, "over_the_lowest_form_eV": {"r²SCAN": 0.66}}, {"form": "D", "atoms_between_sites": ["Co", "Ti"], "Co_atom_farthest_off_a_site": {"height_A": 1.25, "neighbours_A": {"Ti": [2.18, 2.26, 2.32, 2.41, 2.43], "Si": [2.31]}, "next_atom_beyond_those_A": 2.74, "Voronoi_volume_A3": 11.9, "from_the_nearest_Co_site_A": 2.79, "moment_muB": -0.0}, "host_atoms_well_off_their_sites": 2, "over_the_lowest_form_eV": {"r²SCAN": 0.68}}, {"form": "E", "atoms_between_sites": ["Co"], "Co_atom_farthest_off_a_site": {"height_A": 1.1, "neighbours_A": {"Ti": [2.18, 2.29, 2.3, 2.4, 2.52], "Si": [2.34], "Co": [2.61]}, "next_atom_beyond_those_A": 3.17, "Voronoi_volume_A3": 12.4, "from_the_nearest_Co_site_A": 2.59, "moment_muB": -0.1}, "host_atoms_well_off_their_sites": 1, "over_the_lowest_form_eV": {"r²SCAN": 0.73}}, {"form": "F", "atoms_between_sites": ["Co", "Ti"], "Co_atom_farthest_off_a_site": {"height_A": 0.15, "neighbours_A": {"Si": [2.24, 2.25], "Ti": [2.27, 2.3, 2.37], "Co": [2.57, 2.66, 2.73]}, "next_atom_beyond_those_A": 2.83, "Voronoi_volume_A3": 12.0, "from_the_nearest_Co_site_A": 2.3, "moment_muB": 0.49}, "host_atoms_well_off_their_sites": 1, "over_the_lowest_form_eV": {"r²SCAN": 0.89}}, {"form": "G", "atoms_between_sites": ["Co", "Ti"], "Co_atom_farthest_off_a_site": {"height_A": 0.8, "neighbours_A": {"Ti": [2.09, 2.23, 2.42], "Si": [2.26, 2.63], "Co": [2.58]}, "next_atom_beyond_those_A": 2.8, "Voronoi_volume_A3": 12.2, "from_the_nearest_Co_site_A": 2.65, "moment_muB": -0.01}, "host_atoms_well_off_their_sites": 1, "over_the_lowest_form_eV": {"r²SCAN": 1.03}}, {"form": "H", "atoms_between_sites": ["Co"], "Co_atom_farthest_off_a_site": {"height_A": 1.29, "neighbours_A": {"Ti": [2.19, 2.2, 2.21, 2.53, 2.64], "Si": [2.33], "Co": [2.67]}, "next_atom_beyond_those_A": 2.96, "Voronoi_volume_A3": 12.3, "from_the_nearest_Co_site_A": 2.64, "moment_muB": -0.0}, "host_atoms_well_off_their_sites": 1, "over_the_lowest_form_eV": {"r²SCAN": 1.14}}, {"form": "I", "atoms_between_sites": ["Co"], "Co_atom_farthest_off_a_site": {"height_A": 0.1, "neighbours_A": {"Ti": [2.15, 2.23, 2.44, 2.56], "Si": [2.18, 2.22], "Co": [2.48, 2.67, 2.72]}, "next_atom_beyond_those_A": 3.2, "Voronoi_volume_A3": 10.8, "from_the_nearest_Co_site_A": 2.36, "moment_muB": 0.2}, "host_atoms_well_off_their_sites": 1, "over_the_lowest_form_eV": {"r²SCAN": 1.19}}, {"form": "J", "atoms_between_sites": ["Co"], "Co_atom_farthest_off_a_site": {"height_A": 0.43, "neighbours_A": {"Ti": [2.2, 2.22, 2.31], "Si": [2.22, 2.46]}, "next_atom_beyond_those_A": 2.72, "Voronoi_volume_A3": 12.7, "from_the_nearest_Co_site_A": 2.63, "moment_muB": 0.17}, "host_atoms_well_off_their_sites": 1, "over_the_lowest_form_eV": {"r²SCAN": 1.25}}, {"form": "K", "atoms_between_sites": ["Co", "Ti"], "Co_atom_farthest_off_a_site": {"height_A": 1.22, "neighbours_A": {"Ti": [2.18, 2.2, 2.27], "Si": [2.34]}, "next_atom_beyond_those_A": 2.61, "Voronoi_volume_A3": 13.0, "from_the_nearest_Co_site_A": 2.64, "moment_muB": 0.04}, "host_atoms_well_off_their_sites": 2, "over_the_lowest_form_eV": {"r²SCAN": 1.36}}], "main_hops": [{"hop": 1, "between_forms": ["D", "G"], "atoms_that_move_A": [["Co", 3.75]], "Co_at_the_top": {"height_A": 0.71, "neighbours_A": {"Ti": [2.15, 2.25, 2.28], "Si": [2.24]}, "next_atom_beyond_those_A": 2.64, "Voronoi_volume_A3": 12.5, "moment_muB": 0.09}, "top_over_its_two_ends_eV": {"r²SCAN": [0.89, 0.55]}, "top_over_the_lowest_form_eV": {"r²SCAN": 1.57}}, {"hop": 2, "between_forms": ["G", "K"], "atoms_that_move_A": [["Co", 1.58], ["Ti", 1.31]], "Co_at_the_top": {"height_A": 1.06, "neighbours_A": {"Ti": [2.24, 2.34, 2.35, 2.36], "Si": [2.31]}, "next_atom_beyond_those_A": 2.66, "Voronoi_volume_A3": 13.0, "moment_muB": -0.03}, "top_over_its_two_ends_eV": {"r²SCAN": [0.64, 0.31]}, "top_over_the_lowest_form_eV": {"r²SCAN": 1.67}}, {"hop": 3, "between_forms": ["D", "J"], "atoms_that_move_A": [["Co", 2.87], ["Ti", 1.27]], "Co_at_the_top": {"height_A": 1.01, "neighbours_A": {"Ti": [2.06, 2.3, 2.46, 2.48], "Co": [2.42], "Si": [2.7]}, "next_atom_beyond_those_A": 2.78, "Voronoi_volume_A3": 12.9, "moment_muB": 0.66}, "top_over_its_two_ends_eV": {"r²SCAN": [1.0, 0.43]}, "top_over_the_lowest_form_eV": {"r²SCAN": 1.68}}, {"hop": 4, "between_forms": ["K", "E"], "atoms_that_move_A": [["Co", 2.94], ["Ti", 1.55]], "Co_at_the_top": {"height_A": 1.42, "neighbours_A": {"Ti": [2.16, 2.22, 2.28, 2.43, 2.55, 2.56], "Co": [2.71]}, "next_atom_beyond_those_A": 2.88, "Voronoi_volume_A3": 12.4, "moment_muB": 0.04}, "top_over_its_two_ends_eV": {"r²SCAN": [0.34, 0.97]}, "top_over_the_lowest_form_eV": {"r²SCAN": 1.69}}, {"hop": 5, "between_forms": ["K", "J"], "atoms_that_move_A": [["Co", 3.69], ["Ti", 1.19], ["Ti", 0.83]], "Co_at_the_top": {"height_A": 1.42, "neighbours_A": {"Ti": [2.16, 2.22, 2.28, 2.43, 2.56, 2.56], "Co": [2.7]}, "next_atom_beyond_those_A": 2.87, "Voronoi_volume_A3": 12.4, "moment_muB": 0.03}, "top_over_its_two_ends_eV": {"r²SCAN": [0.37, 0.48]}, "top_over_the_lowest_form_eV": {"r²SCAN": 1.72}}, {"hop": 6, "between_forms": ["F", "A"], "atoms_that_move_A": [["Co", 2.23], ["Ti", 1.19]], "Co_at_the_top": {"height_A": 0.18, "neighbours_A": {"Ti": [2.15, 2.19], "Si": [2.19, 2.37], "Co": [2.54]}, "next_atom_beyond_those_A": 2.72, "Voronoi_volume_A3": 12.9, "moment_muB": -0.53}, "top_over_its_two_ends_eV": {"r²SCAN": [0.89, 1.78]}, "top_over_the_lowest_form_eV": {"r²SCAN": 1.78}}, {"hop": 7, "between_forms": ["F", "I"], "atoms_that_move_A": [["Co", 4.36], ["Ti", 0.84]], "Co_at_the_top": {"height_A": 0.83, "neighbours_A": {"Ti": [2.12, 2.22, 2.3, 2.68], "Co": [2.49], "Si": [2.51, 2.55]}, "next_atom_beyond_those_A": 3.01, "Voronoi_volume_A3": 12.5, "moment_muB": 0.15}, "top_over_its_two_ends_eV": {"r²SCAN": [0.96, 0.67]}, "top_over_the_lowest_form_eV": {"r²SCAN": 1.85}}, {"hop": 8, "between_forms": ["I", "H"], "atoms_that_move_A": [["Co", 3.12], ["Ti", 1.21]], "Co_at_the_top": {"height_A": 0.83, "neighbours_A": {"Ti": [2.12, 2.22, 2.31, 2.7], "Co": [2.49], "Si": [2.52, 2.53]}, "next_atom_beyond_those_A": 3.0, "Voronoi_volume_A3": 12.6, "moment_muB": 0.17}, "top_over_its_two_ends_eV": {"r²SCAN": [0.67, 0.72]}, "top_over_the_lowest_form_eV": {"r²SCAN": 1.86}}], "lowest_route_along_[100]": {"hops_in_a_repeat": 4, "repeat_A": {"[100]": 8.76, "[010]": 0.0}, "highest_hop": 5, "migration_barrier_eV": {"r²SCAN": 1.72, "PBEsol": 1.57, "RPBE": 1.53}}, "lowest_route_along_[010]": {"hops_in_a_repeat": 6, "repeat_A": {"[100]": 4.38, "[010]": 13.15}, "highest_hop": 8, "migration_barrier_eV": {"r²SCAN": 1.86, "PBEsol": 1.7, "RPBE": 1.66}}}], "result": {"in the perfect crystal": {"migration_barrier_eV": {"r²SCAN": 1.4, "PBEsol": 1.29, "RPBE": 1.22}}, "along [100]": {"migration_barrier_eV": {"r²SCAN": 1.72, "PBEsol": 1.57, "RPBE": 1.53}}, "along [010]": {"migration_barrier_eV": {"r²SCAN": 1.86, "PBEsol": 1.7, "RPBE": 1.66}}, "segregation_energy_eV_negative_if_bound": {"r²SCAN": -4.72, "PBEsol": -5.08, "RPBE": -4.37}, "easiest_top_over_the_lowest_state_in_the_perfect_crystal_eV": {"r²SCAN": -3.0, "PBEsol": -3.51, "RPBE": -2.83}, "easiest_direction_less_the_perfect_crystal_eV": {"r²SCAN": 0.33, "PBEsol": 0.28, "RPBE": 0.31}, "agreement": "The methods agree on the sign. In r²SCAN, PBEsol and RPBE the migration barrier is higher along the interface. They span 0.05 eV, or 15% of the largest.", "with_the_segregation_energy_counted": {"about": "That difference plus the segregation energy is the change in the activation energy of the flux that this defect carries, while it's dilute and in equilibrium with the perfect crystal. A strongly bound one soon fills its sites, and then gains less. Another defect may carry more.", "easiest_direction_less_the_perfect_crystal_eV": {"r²SCAN": -4.4, "PBEsol": -4.8, "RPBE": -4.06}, "agreement": "The methods agree on the sign. In r²SCAN, PBEsol and RPBE that flux has a lower activation energy along the interface. They span 0.74 eV, or 15% of the largest."}, "log10_rates": {"about": "The common logarithm of (kT/h) exp(−E/kT), per second, with that migration barrier as E. The prefactor is assumed, and entropies and correlation are left out, so it may be off by a few powers of ten. It's for a defect that is already there.", "at_100_C": {"easiest direction": {"r²SCAN": -10.3, "PBEsol": -8.3, "RPBE": -7.8, "spread": 2.5}, "perfect crystal": {"r²SCAN": -6.0, "PBEsol": -4.5, "RPBE": -3.6, "spread": 2.4}}, "at_400_C": {"easiest direction": {"r²SCAN": 0.3, "PBEsol": 1.4, "RPBE": 1.7, "spread": 1.4}, "perfect crystal": {"r²SCAN": 2.7, "PBEsol": 3.5, "RPBE": 4.0, "spread": 1.3}}}}, "structures": {"of": "the Co interstitial, at the interface, relaxed in r²SCAN", "cell_A": [[8.7644, 0.0, 0.0], [-4.3822, 13.1466, 0.0], [-0.5568, 0.8516, 22.4265]], "interface_at_z_A": 11.21, "symbols": "Si Si Si Si Si Si Si Si Si Si Si Si Ti Ti Ti Ti Ti Ti Ti Ti Ti Ti Ti Ti Ti Ti Ti Co Co Co Co Co Co Co Co Co Co Co Co Si Si Si Si Si Si Si Si Si Si Si Si Si Si Si Si Si Si Si Si Si Si Si Si Si Si Si Si Si Si Si Si Si Si Si Si Si Si Si Si Si Si Si Si Si Si Si Si Si Si Si Si Si Si Si Si Si Si Si Si Ti Ti Ti Ti Ti Ti Ti Ti Ti Ti Ti Ti Ti Ti Ti Ti Ti Ti Ti Ti Ti Ti Ti Ti Ti Ti Ti Ti Ti Ti Ti Ti Ti Ti Ti Ti Ti Ti Ti Ti Ti Ti Ti Ti Ti Co Co Co Co Co Co Co Co Co Co Co Co Co Co Co Co Co Co Co Co Co Co Co Co Co Co Co Co Co Co Co Co Co Co Co Co Co Co Co Co Co Co Co Co Co Co Co Co Co Co Co Co Co Co Co Co Co Co Co Co Co", "lowest_form_A": [[4.05, 12.08, 20.9], [-0.18, 3.22, 20.84], [-0.12, 7.79, 20.87], [-0.08, 12.1, 21.04], [4.22, 3.2, 20.8], [4.21, 7.79, 20.78], [2.91, 1.05, 21.5], [2.89, 5.51, 21.49], [2.9, 9.89, 21.76], [7.28, 1.05, 21.77], [-1.48, 5.45, 21.46], [-1.46, 9.91, 21.5], [7.47, 1.51, 19.14], [1.75, 12.11, 19.16], [6.13, 4.07, 19.15], [4.5, 1.36, 18.68], [-1.8, 12.25, 19.23], [4.55, 6.6, 18.52], [2.91, 4.48, 18.99], [1.8, 1.92, 19.11], [4.43, 11.95, 18.45], [3.01, 9.57, 19.14], [1.83, 7.02, 19.18], [0.11, 4.22, 18.52], [0.08, 9.25, 18.67], [-1.33, 6.7, 18.96], [-2.71, 9.28, 19.02], [0.68, 0.98, 20.9], [0.73, 5.45, 20.76], [0.83, 10.0, 20.85], [5.21, 1.1, 20.88], [5.11, 5.56, 20.76], [5.08, 10.06, 20.91], [-2.35, 12.1, 21.82], [2.01, 3.3, 21.65], [2.01, 7.76, 21.72], [1.99, 12.1, 21.92], [6.38, 3.3, 21.73], [-2.36, 7.75, 21.63], [-3.12, 12.53, 0.71], [1.25, 3.77, 0.56], [1.24, 8.16, 0.65], [1.22, 12.55, 0.73], [5.62, 3.78, 0.57], [5.65, 8.18, 0.62], [-1.76, 10.33, 1.49], [2.62, 1.58, 1.42], [2.62, 5.95, 1.4], [2.62, 10.34, 1.55], [6.99, 1.59, 1.45], [-1.77, 5.95, 1.36], [4.81, 11.17, 2.89], [0.42, 2.41, 2.82], [0.42, 6.76, 2.79], [0.42, 11.17, 2.88], [4.79, 2.41, 2.82], [4.81, 6.77, 2.8], [3.43, 0.21, 3.68], [3.43, 4.58, 3.6], [3.44, 8.96, 3.67], [7.81, 0.21, 3.69], [-0.96, 4.59, 3.6], [-0.95, 8.96, 3.65], [-3.14, 12.53, 5.07], [1.23, 3.76, 4.99], [1.24, 8.14, 5.0], [1.23, 12.53, 5.07], [5.61, 3.76, 5.0], [5.62, 8.14, 5.02], [-1.78, 10.35, 5.88], [2.6, 1.57, 5.86], [2.61, 5.94, 5.79], [2.62, 10.34, 5.87], [6.98, 1.57, 5.86], [-1.79, 5.95, 5.8], [4.79, 11.16, 7.31], [0.41, 2.38, 7.22], [0.4, 6.78, 7.13], [0.42, 11.17, 7.26], [4.79, 2.38, 7.25], [4.78, 6.78, 7.21], [-0.96, 13.34, 8.09], [3.42, 4.59, 8.0], [3.44, 8.95, 8.04], [3.42, 13.33, 8.1], [-0.98, 4.57, 7.95], [-0.97, 8.96, 8.03], [-3.12, 12.52, 9.62], [1.2, 3.78, 9.36], [1.24, 8.1, 9.31], [1.24, 12.46, 9.55], [5.6, 3.72, 9.49], [5.65, 8.11, 9.54], [-1.78, 10.21, 10.27], [2.56, 1.57, 10.28], [2.37, 5.89, 10.17], [2.54, 10.23, 10.32], [6.94, 1.59, 10.29], [-1.8, 5.91, 10.06], [7.45, 3.14, 12.53], [1.32, 13.32, 12.07], [5.43, 4.93, 11.87], [4.6, 2.54, 11.99], [-1.37, 13.59, 12.56], [4.37, 8.83, 11.99], [3.09, 6.05, 12.51], [1.48, 3.31, 11.94], [0.12, 0.7, 11.92], [3.02, 11.26, 12.66], [1.43, 8.34, 11.91], [0.04, 5.76, 11.91], [0.2, 10.85, 11.97], [-1.35, 8.69, 12.54], [-3.03, 11.39, 12.15], [7.29, 1.09, 14.33], [1.19, 12.09, 14.48], [5.65, 4.13, 14.41], [4.64, 1.56, 14.75], [-1.4, 11.63, 14.42], [4.7, 6.91, 14.54], [3.04, 3.78, 14.24], [1.27, 1.62, 14.33], [-4.08, 12.17, 14.74], [2.88, 9.04, 14.33], [1.19, 6.87, 14.29], [0.31, 4.28, 14.56], [0.28, 9.51, 14.74], [-1.49, 6.37, 14.15], [-3.18, 9.57, 14.36], [7.25, 3.03, 16.47], [1.92, 13.58, 16.81], [6.28, 5.64, 16.67], [4.52, 3.51, 16.85], [-1.57, 13.57, 16.58], [4.5, 8.76, 16.78], [2.87, 5.72, 16.35], [1.89, 3.13, 16.67], [0.21, 0.94, 16.8], [2.78, 10.92, 16.48], [1.86, 8.34, 16.76], [0.21, 6.18, 16.72], [0.12, 11.43, 16.94], [-1.58, 8.26, 16.41], [-2.51, 10.92, 16.8], [4.77, 10.34, 0.68], [0.41, 1.54, 0.6], [0.37, 5.91, 0.53], [0.36, 10.27, 0.67], [4.74, 1.51, 0.56], [4.76, 5.94, 0.52], [-0.89, 12.49, 1.56], [3.49, 3.72, 1.44], [3.5, 8.1, 1.52], [3.49, 12.5, 1.58], [-0.89, 3.72, 1.46], [-0.9, 8.1, 1.5], [1.3, 0.28, 2.82], [1.29, 4.63, 2.73], [1.29, 9.01, 2.81], [5.67, 0.28, 2.83], [5.67, 4.64, 2.73], [5.67, 9.01, 2.8], [-1.82, 11.22, 3.73], [2.57, 2.45, 3.69], [2.56, 6.82, 3.67], [2.56, 11.22, 3.75], [6.94, 2.45, 3.69], [-1.83, 6.82, 3.66], [4.75, 10.29, 5.01], [0.37, 1.53, 4.99], [0.36, 5.9, 4.93], [0.36, 10.29, 5.0], [4.75, 1.53, 4.99], [4.75, 5.9, 4.94], [-0.91, 12.49, 5.93], [3.48, 3.7, 5.87], [3.48, 8.1, 5.87], [3.48, 12.48, 5.94], [-0.91, 3.7, 5.85], [-0.92, 8.11, 5.86], [1.29, 0.25, 7.21], [1.28, 4.62, 7.1], [1.29, 9.02, 7.14], [5.68, 0.25, 7.22], [5.65, 4.62, 7.14], [-3.1, 9.02, 7.17], [-1.83, 11.21, 8.14], [2.57, 2.44, 8.08], [2.54, 6.78, 7.98], [2.56, 11.17, 8.14], [6.93, 2.45, 8.11], [-1.85, 6.85, 8.01], [4.74, 10.23, 9.47], [0.35, 1.54, 9.39], [0.3, 5.88, 9.2], [0.36, 10.22, 9.37], [4.74, 1.49, 9.42], [4.72, 5.88, 9.34], [-0.91, 12.5, 10.34], [3.41, 3.81, 10.24], [3.4, 7.94, 10.15], [3.47, 12.43, 10.31], [-0.9, 3.75, 10.29], [-0.83, 8.01, 10.26], [5.94, 7.11, 11.72]], "top_of_the_easiest_route_A": [[4.05, 12.08, 20.9], [-0.18, 3.22, 20.84], [-0.12, 7.79, 20.87], [-0.08, 12.1, 21.04], [4.22, 3.2, 20.8], [4.21, 7.79, 20.78], [2.91, 1.05, 21.5], [2.89, 5.51, 21.49], [2.9, 9.89, 21.76], [7.28, 1.05, 21.77], [-1.48, 5.45, 21.46], [-1.46, 9.91, 21.5], [7.47, 1.51, 19.14], [1.75, 12.11, 19.16], [6.13, 4.07, 19.15], [4.5, 1.36, 18.68], [-1.8, 12.25, 19.23], [4.55, 6.6, 18.52], [2.91, 4.48, 18.99], [1.8, 1.92, 19.11], [4.43, 11.95, 18.45], [3.01, 9.57, 19.14], [1.83, 7.02, 19.18], [0.11, 4.22, 18.52], [0.08, 9.25, 18.67], [-1.33, 6.7, 18.96], [-2.71, 9.28, 19.02], [0.68, 0.98, 20.9], [0.73, 5.45, 20.76], [0.83, 10.0, 20.85], [5.21, 1.1, 20.88], [5.11, 5.56, 20.76], [5.08, 10.06, 20.91], [-2.35, 12.1, 21.82], [2.01, 3.3, 21.65], [2.01, 7.76, 21.72], [1.99, 12.1, 21.92], [6.38, 3.3, 21.73], [-2.36, 7.75, 21.63], [-3.11, 12.52, 0.71], [1.27, 3.77, 0.56], [1.25, 8.16, 0.65], [1.24, 12.54, 0.73], [5.63, 3.78, 0.57], [5.67, 8.17, 0.62], [-1.74, 10.32, 1.49], [2.64, 1.56, 1.41], [2.64, 5.94, 1.39], [2.64, 10.33, 1.54], [7.01, 1.57, 1.45], [-1.75, 5.94, 1.35], [4.84, 11.15, 2.89], [0.45, 2.39, 2.81], [0.45, 6.75, 2.78], [0.45, 11.15, 2.88], [4.83, 2.39, 2.8], [4.85, 6.76, 2.79], [3.47, 0.18, 3.68], [3.47, 4.56, 3.59], [3.48, 8.94, 3.66], [7.84, 0.19, 3.69], [-0.92, 4.57, 3.59], [-0.91, 8.94, 3.65], [-3.1, 12.5, 5.07], [1.28, 3.73, 4.96], [1.29, 8.12, 5.01], [1.29, 12.5, 5.07], [5.67, 3.73, 4.98], [5.67, 8.12, 5.02], [-1.72, 10.31, 5.87], [2.67, 1.52, 5.82], [2.66, 5.92, 5.76], [2.67, 10.31, 5.88], [7.03, 1.54, 5.85], [-1.73, 5.92, 5.78], [4.85, 11.11, 7.31], [0.48, 2.34, 7.18], [0.46, 6.74, 7.14], [0.49, 11.12, 7.28], [4.88, 2.35, 7.25], [4.87, 6.75, 7.17], [-0.87, 13.29, 8.09], [3.5, 4.56, 7.9], [3.51, 8.88, 8.06], [3.48, 13.29, 8.09], [-0.92, 4.53, 7.97], [-0.9, 8.9, 8.03], [-3.06, 12.44, 9.57], [1.32, 3.74, 9.19], [1.32, 8.03, 9.34], [1.32, 12.41, 9.61], [5.73, 3.71, 9.63], [5.72, 8.0, 9.61], [-1.69, 10.13, 10.24], [2.66, 1.51, 10.23], [2.5, 5.8, 10.21], [2.61, 10.12, 10.32], [7.12, 1.62, 10.33], [-1.72, 5.82, 10.16], [6.8, 3.81, 12.23], [1.41, 13.49, 12.08], [5.03, 5.66, 11.81], [4.36, 2.78, 12.03], [-1.23, 13.53, 12.54], [4.37, 8.59, 12.12], [2.77, 6.09, 12.72], [1.68, 3.44, 11.69], [0.37, 0.61, 11.84], [3.06, 11.28, 12.58], [1.33, 8.36, 11.93], [0.12, 5.74, 11.99], [0.21, 10.89, 12.01], [-1.47, 8.64, 12.42], [-2.94, 11.23, 12.14], [7.33, 1.28, 14.28], [1.21, 12.15, 14.43], [5.42, 4.33, 14.42], [4.61, 1.64, 14.72], [-1.43, 11.67, 14.43], [4.54, 7.0, 14.66], [2.87, 3.83, 14.31], [1.36, 1.59, 14.37], [-4.12, 12.19, 14.7], [2.8, 9.11, 14.31], [1.0, 6.95, 14.39], [0.14, 4.26, 14.55], [0.18, 9.56, 14.69], [-1.65, 6.43, 14.12], [-3.21, 9.57, 14.37], [7.16, 3.07, 16.54], [1.89, 13.61, 16.77], [6.23, 5.67, 16.67], [4.46, 3.53, 16.86], [-1.57, 13.58, 16.59], [4.46, 8.81, 16.82], [2.79, 5.74, 16.4], [1.8, 3.13, 16.67], [0.16, 0.94, 16.77], [2.76, 10.96, 16.49], [1.82, 8.38, 16.76], [0.16, 6.18, 16.74], [0.11, 11.44, 16.92], [-1.6, 8.29, 16.45], [-2.53, 10.94, 16.79], [4.78, 10.33, 0.68], [0.43, 1.52, 0.6], [0.39, 5.91, 0.52], [0.38, 10.26, 0.67], [4.76, 1.5, 0.56], [4.78, 5.94, 0.51], [-0.87, 12.48, 1.55], [3.52, 3.71, 1.44], [3.52, 8.09, 1.52], [3.52, 12.48, 1.58], [-0.86, 3.7, 1.46], [-0.88, 8.09, 1.49], [1.33, 0.25, 2.82], [1.33, 4.62, 2.73], [1.32, 8.99, 2.81], [5.71, 0.25, 2.82], [5.7, 4.62, 2.72], [5.7, 9.0, 2.8], [-1.78, 11.19, 3.73], [2.61, 2.42, 3.67], [2.6, 6.8, 3.65], [2.6, 11.19, 3.75], [6.98, 2.42, 3.68], [-1.79, 6.8, 3.65], [4.8, 10.26, 5.01], [0.42, 1.5, 4.97], [0.41, 5.88, 4.92], [0.41, 10.26, 5.0], [4.81, 1.5, 4.97], [4.8, 5.88, 4.92], [-0.85, 12.44, 5.93], [3.54, 3.66, 5.82], [3.53, 8.07, 5.87], [3.53, 12.44, 5.94], [-0.85, 3.67, 5.85], [-0.86, 8.07, 5.87], [1.37, 0.2, 7.2], [1.34, 4.6, 7.06], [1.36, 8.98, 7.16], [5.74, 0.2, 7.22], [5.75, 4.59, 7.1], [-3.04, 8.98, 7.18], [-1.76, 11.15, 8.13], [2.68, 2.36, 8.01], [2.62, 6.74, 7.98], [2.63, 11.13, 8.16], [7.0, 2.41, 8.11], [-1.78, 6.79, 8.03], [4.82, 10.16, 9.48], [0.46, 1.46, 9.32], [0.4, 5.84, 9.21], [0.43, 10.16, 9.38], [4.85, 1.46, 9.45], [4.84, 5.81, 9.23], [-0.84, 12.45, 10.33], [3.49, 3.75, 10.05], [3.49, 7.82, 10.2], [3.54, 12.34, 10.34], [-0.69, 3.68, 10.2], [-0.77, 7.93, 10.24], [8.54, 2.59, 12.63]]}, "notes_on_the_results": {"doubts": ["For the Co interstitial, at the interface: in r²SCAN, the cell without the defect is magnetic, which may be an artefact.", "For the Co interstitial, at the interface: the final single point at its lowest form is magnetic, which lowers it by 0.24 eV in r²SCAN, and it wasn't relaxed in that state.", "For the Co interstitial, at the interface: the final single point at its highest point along [100] is magnetic, which lowers it by 0.23 eV in r²SCAN, and it wasn't relaxed in that state.", "For the Co interstitial, at the interface: the final single point at its highest point along [010] is magnetic, which lowers it by 0.23 eV in r²SCAN, and it wasn't relaxed in that state.", "For the Co interstitial, in the perfect crystal: the final single point at its lowest form is magnetic, which lowers it by 0.38 eV in r²SCAN, 0.07 eV in PBEsol and 0.11 eV in RPBE, and it wasn't relaxed in that state.", "For the Co interstitial, in the perfect crystal: the final single point at its highest point in any direction is magnetic, which lowers it by 0.29 eV in r²SCAN and 0.08 eV in RPBE, and it wasn't relaxed in that state.", "r²SCAN gives CoSi moments here that are probably that functional's error, and which have moved its values at such interfaces by up to about 30%. So the other methods are the better guide.", "In the perfect crystal's larger cell, r²SCAN's final single point has forces of up to 0.58 eV/Å, so that form may lie somewhat lower."]}, "run_times": ["search for forms and paths on the learned potential PET-OMAT (205 atoms): 4,293 s on 16 vCPUs (AMD EPYC).", "r²SCAN relaxations of forms, paths and saddles in the DFT code, 32 runs (205 atoms): 211 to 8,991 s each on 16 vCPUs (AMD EPYC, AMD EPYC 9755, Intel Xeon, Intel Xeon 6975P-C, Intel Xeon Platinum 8259CL).", "search for forms and paths on the learned potential PET-OMAT, 13 runs (129 to 205 atoms): 3 to 3,587 s each on 8 vCPUs (AMD EPYC, Intel Xeon).", "r²SCAN single point, with a search for lower electronic states, in the DFT code, in which at least one calculation stopped for want of memory, 18 runs (205 atoms): 137 to 20,003 s each on 16 vCPUs (AMD EPYC, Intel Xeon).", "r²SCAN single point, with a search for lower electronic states, in the DFT code, 12 runs (205 atoms): 7,326 to 28,715 s each on 32 vCPUs (AMD EPYC, Intel Xeon).", "r²SCAN single point, with a search for lower electronic states, in the DFT code, 14 runs (129 to 433 atoms): 50 to 635 s each on one H100.", "PBEsol stresses of the perfect crystal, for its lattice, in the DFT code (8 atoms): 11 s on 16 vCPUs (AMD EPYC).", "PBEsol single point, with a search for lower electronic states, in the DFT code, 5 runs (205 atoms): 32 to 42 s each on one H100.", "RPBE stresses of the perfect crystal, for its lattice, in the DFT code (8 atoms): 11 s on 16 vCPUs (AMD EPYC).", "RPBE single point, with a search for lower electronic states, in the DFT code, 6 runs (204 to 205 atoms): 41 to 68 s each on one H100.", "PBEsol single point, with a search for lower electronic states, in the DFT code, 4 runs (128 to 204 atoms): 32 to 35 s each on one H200.", "r²SCAN relaxations of forms, paths and saddles in the DFT code, 7 runs (129 atoms): 133 to 807 s each on 8 vCPUs (AMD EPYC, Intel Xeon).", "RPBE single point, with a search for lower electronic states, in the DFT code, 3 runs (128 to 129 atoms): 20 to 34 s each on one H200.", "r²SCAN single point, with a search for lower electronic states, in the DFT code (128 atoms): 32 s on one H200.", "r²SCAN relaxation (129 atoms): 165 s on 8 vCPUs (AMD EPYC).", "r²SCAN relaxation (433 atoms): 21 s on one H100."]}